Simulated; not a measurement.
{"formula": "Cm(CO3)F", "space_group": "P-62m", "property": "orbital make-up of the electronic states", "method": {"name": "r²SCAN, with Löwdin's projections of the states", "program": "our DFT code", "known_error": "In our tests on 61 crystals, our DFT code and VASP agreed within 0.05 eV on a centre and 1 point on a share nine times in ten, but another choice of orbitals often changes a share by 10 to 60% of itself, and typically moves a centre by 0.1 eV, or by 0.3 for an early metal's d and 0.7 for a metal's p."}, "notes": ["Our DFT code projects the states on free atoms' orbitals, made orthogonal by Löwdin's method, and our own script averages over energy, so counts and shares are approximate.", "A shell's centre is the mean energy of the middle 80% of its filled states, over all its element's atoms, and its marks are the means around their 10% and 90% points. Its count includes its share of the bonds, so a formally empty shell has one too.", "What a shell has below the lowest energy that is counted, as in the 2s bands of N, O and F, is left out, so its count can be short.", "Energies are from the valence-band top, and states are counted down to −12 eV. A shell may have gaps between its marks, so its centre is a mean and needn't be a level. Weight in a distant band can pull a mark far out, and the centre too.", "In reality the 5f states of Cm are much changed by spin–orbit coupling and by correlation, which are left out, so their figures are only a rough guide.", "The shares of the highest filled and the lowest empty state are means over any states that are degenerate with them. Those within 0.3 eV can differ, since a flatter band nearby can outweigh that state.", "The rest of the states lies in shells that aren't named, such as most elements' outer s, or in no orbital, as between the atoms. Most metals' empty p shells aren't projected on, so their neighbours' counts and shares take in part of that weight.", "The d shell of Cm is wide enough to take in part of the neighbours' states, so its weight in the filled states can be too high.", "The remaining notes are on the crystal's structure and ground state.", "Nearly all the compounds of Cm from which the hull is built are copies of like elements' compounds, so a missing competing phase is likelier than usual.", "The gap in r²SCAN is typically 20 to 30% too narrow, by our tests.", "With spin–orbit coupling a gap in r²SCAN is usually too narrow, so it needn't be nearer the real one than the gap without.", "r²SCAN can choose the wrong magnetic order, or give one to a crystal that really has none."], "caution": "The crystal's structure or ground state is in some doubt; see the notes after the results.", "structure": {"cell": {"a": 7.102, "c": 4.84}, "sites": [["Cm", "3f", 0.3249, 0, 0], ["C", "3g", 0.6045, 0, 0.5], ["O", "3g", 0.4225, 0, 0.5], ["O", "6i", 0.6901, 0, 0.268], ["F", "1a", 0, 0, 0], ["F", "2c", "1/3", "2/3", 0]], "relaxed_in": "r²SCAN", "starting_structure": "a guess, made by putting other elements into another crystal's structure, with its cell estimated from like compounds, by learned potentials and a fit to DFT's volumes"}, "values": {"filled_shells": {"Cm 6d": {"electrons_per_atom": 1.0, "centre_eV": -4.4, "lower_mark_eV": -7.5, "upper_mark_eV": -1.4}, "Cm 5f": {"electrons_per_atom": 7.1, "centre_eV": -0.94, "lower_mark_eV": -1.9, "upper_mark_eV": -0.5}, "C 2p": {"electrons_per_atom": 1.4, "centre_eV": -6.22, "lower_mark_eV": -7.0, "upper_mark_eV": -5.1}, "O 2p": {"electrons_per_atom": 4.7, "centre_eV": -3.36, "lower_mark_eV": -7.4, "upper_mark_eV": -0.7}, "F 2p": {"electrons_per_atom": 5.5, "centre_eV": -4.22, "lower_mark_eV": -5.1, "upper_mark_eV": -2.8}}, "shares_within_0.3_eV_of_the_valence_band_top_percent": {"O 2p": 68, "Cm 5f": 27, "F 2p": 2, "Cm 6d": 1, "the rest": 1}, "shares_within_0.3_eV_of_the_conduction_band_bottom_percent": {"Cm 5f": 97, "O 2p": 1, "Cm 6d": 1, "C 2p": 1, "the rest": 1}, "shares_of_the_highest_filled_state_percent": {"O 2p": 82, "Cm 5f": 14, "F 2p": 2, "Cm 6d": 1, "the rest": 1}, "shares_of_the_lowest_empty_state_percent": {"Cm 5f": 97, "C 2p": 1, "O 2p": 1, "the rest": 1}}, "ground_state": {"method": "r²SCAN", "program": "our DFT code", "energy_above_hull_meV_per_atom": 0, "magnetic_order": "antiferromagnetic"}, "notes_on_the_results": {"notes": ["The remaining notes are on the crystal's structure and ground state.", "The ground state's band edges weren't searched for again with spin–orbit coupling, so its gap with that may be too wide."]}, "run_times": {"this_property": ["Our DFT code, r²SCAN single point with density of states (36 atoms, 48 k-points, 486-point k-mesh for the density of states, spin-polarised): 4.5 min on 16 vCPUs (Intel Xeon)."]}}